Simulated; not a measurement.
{"reaction": "Al(CH3)3 + Si(NH2)4 → Al(NHSi(NH2)3)(CH3)2 + CH4", "site": "Si(NH2)4 stands for an amino group. The surface is silicon nitride.", "what": "Exchange. It breaks Al–C and H–N, and makes Al–N and H–C.", "about": "In area-selective deposition, unwanted growth often starts at a few sites or flaws of the surface that should stay bare. This is one first reaction at such a site, of a precursor, a fragment of one, an inhibitor, a co-reactant or a by-product. The second reactant is a small molecule that stands for one site of a surface, and its other groups only cap the bonds that would go on into the solid. It's free in the gas, so it lacks the solid's stiffness, crowding and neighbouring sites, and a cap that bends round and binds can set a value or a trend. Each molecule is taken as a monomer, though some dimerise, as many of Al's do. The entropies and rates are those of two free molecules, so they don't give a chance of sticking to a surface. The reaction was listed by rule, so the same pair may react faster in another way, and its molecules may never have been made. A complex may be held by a cap, and needn't be the lowest. Formulas show which atoms were joined at the start, and no multiple bonds.", "method": {"program": "PySCF 2.15.1, in Gaussian basis sets with density fitting. Elements beyond Kr have scalar-relativistic core potentials, and lighter ones no relativity.", "search": "The learned potential OrbMol-v2 searched each molecule's shapes, conformers and spins. It sought the path from random guesses with the bonds half made, and by drawing the free molecules together, and followed each saddle down on both sides. Isomers of one complex are taken to interconvert freely.", "structures": "The lowest few forms of each molecule and the lowest path's saddles were relaxed in ωB97X-D3(BJ), in def2-TZVP with def2-SVP on C and H. So were that path's intermediates, and the reactants' complex and the deepest one where the potential binds them by over 34 kJ/mol, in one whole spin. That functional also gave the harmonic vibrations (by finite differences), the dipoles, the Mayer bond orders and the Hirshfeld charges, whose free atoms are spherical, spin-restricted Hartree–Fock ones.", "energies": "Single points on those structures in def2-TZVPD, with no counterpoise correction. ωB97M-V is the main method, and each molecule has the spin that is lowest in it. Open shells are unrestricted, and so is a singlet saddle, pair's complex or molecule with a partly filled d shell, where ωB97X-D3(BJ) finds that lower. Those states were tested for stability only in that functional, from which the others start. The d⁰ molecules of Cr, Ru and Os were tested too, unless a doubt says otherwise, but are taken as open shells only where all four functionals prefer that by 8 kJ/mol or more, since exact exchange favours it. Other singlet molecules are restricted and untested. r²SCAN has no exact exchange, and usually puts barriers too low. Spin–orbit coupling is left out, but for the levels of free O, OH and halogen atoms, which are from separate first-order PBE0 runs in our DFT code.", "CCSD(T)": "On restricted Hartree–Fock orbitals with a frozen core, in def2-TZVPP, plus MP2's change on going to def2-QZVPP. It isn't extrapolated to a complete basis. Transition metals' outer s and p shells, and the d shells of Ga to Br and In to I, are correlated in these valence bases with no counterpoise correction, which overbinds their saddles and complexes (by up to 26 kJ/mol, or 39%, in a few tests in MP2).", "thermal_terms": "Ideal gases at 1 bar, of rigid rotors with unscaled harmonic vibrations, each in one conformer. The entropy of modes under about 100 cm⁻¹ is damped by Grimme's formula. All the methods share these terms.", "rates": "Transition-state theory from the free reactants over each saddle, with Eckart's tunnelling. That is in series with their meeting, as hard spheres 5 Å across, and with the products' parting, by detailed balance with such a meeting (or for a single product, with its falling apart at kT/h). They're forward rates, in the limit of high pressure, with any complex in a steady state. An error of 10 kJ/mol changes one eightfold at 300 °C. The shared entropies' error can be tenfold too, and isn't in the spread."}, "known_errors": ["Against measurements on small molecules, ωB97M-V missed three of our five marks. Its reaction enthalpies are off by 7 kJ/mol on average (8%) in 27 cases with no transition metal, which passed, and by 20 (24%) in 14 with one, which missed. Its 16 rates of abstraction are off threefold on average, which passed. Its 12 other rates are off twentyfold, and their changes between like cases by 106%, which missed. The worst are its only two of transition metals: Ti(NMe2)4 with NH3 is ten million times too slow, for no known reason, and Fe(CO)4 with H2, which changes spin, 20,000 times too fast. Its 20 activation energies are off by 7 kJ/mol (42%), which missed. In that order CCSD(T), which lacks that Ti case, is off by 6%, 16%, elevenfold, eightfold and 21%. Four more cases have no calculated rate. Nearly all the rates are of silanes and germanes, and none is of Mo, W, Ru, Rh or Ir, nor of an exchange between centres, a silylation, an addition to an oxo or a transfer of O.", "In 47 random cases with a rate, most of them small, a separate search from other random starts gave one over ten times higher in 1 (2%), by 300,000 times, and over ten times lower in 2.", "DFT refines only the potential's lowest saddle for a stage, unless that fails. ", "No site's model was checked against a measurement on a surface. So a small difference between two sites may be chance."], "molecules": {"Al(CH3)3": {"spin": "singlet", "reacting_bonds": ["Al–C 1.96 Å, order 1.05"], "dipole_D": 0.01, "symmetry_number": 6}, "Si(NH2)4": {"spin": "singlet", "reacting_bonds": ["H–N 1.01 Å, order 0.95"], "dipole_D": 0.01, "symmetry_number": 4}, "Al(NHSi(NH2)3)(CH3)2": {"spin": "singlet", "reacting_bonds": ["Al–N 1.86 Å, order 0.82"], "charges_e": ["Al +0.47"], "dipole_D": 3.9, "symmetry_number": 1}, "CH4": {"spin": "singlet", "reacting_bonds": ["H–C 1.10 Å, order 1.00"], "dipole_D": 0.0, "symmetry_number": 12}}, "reaction_enthalpy_at_298_K_kJ_mol": {"ωB97M-V": -157.8, "PW6B95-D3(BJ)": -165.0, "PBE0-D3(BJ)": -159.4, "r²SCAN-D4": -163.2, "CCSD(T)": -161.8, "range": "7.2 kJ/mol, 4% of their mean size", "signs": "agree"}, "of_which_zero_point_kJ_mol": 3.2, "reaction_entropy_at_298_K_J_mol_K": -32.5, "ωB97M-V_reaction_free_energy_at_1_bar_kJ_mol": {"100 °C": -145.8, "200 °C": -142.5, "300 °C": -139.1, "400 °C": -135.7}, "paths": [{"whole_spin": "singlet", "tries": 224, "path": "The lowest found. A lower one may exist.", "stages": [{"saddle_between": "the reactants' complex and the products' complex, by descents on the potential, whose saddle is like this one", "imaginary_mode_cm-1": "1520i", "enthalpy_over_the_free_reactants_at_298_K_kJ_mol": {"ωB97M-V": 13.2, "PW6B95-D3(BJ)": 10.9, "PBE0-D3(BJ)": -2.1, "r²SCAN-D4": -8.2, "range": "21.4 kJ/mol, 249% of their mean size", "signs": "differ"}, "of_which_zero_point_kJ_mol": -2.5, "entropy_at_298_K_J_mol_K": -168.3, "parting": ["Al–C 2.16 Å, order 0.62", "H–N 1.33 Å, order 0.36"], "forming": ["Al–N 1.93 Å, order 0.67", "H–C 1.44 Å, order 0.44"], "other_bonds_between_the_two": ["Al–H 1.77 Å, order 0.20"], "charge_on_the_first_reactants_atoms_e": -0.03, "structure_Å": "Al 0.00 0.00 0.00; C 1.68 1.27 0.49; H 2.23 1.81 -0.30; H 1.80 1.79 1.45; H 2.20 0.30 0.61; C 0.41 -1.00 -1.64; H 0.71 -2.04 -1.39; H 1.24 -0.57 -2.22; H -0.46 -1.08 -2.31; C -0.58 -0.91 1.63; H 0.15 -1.68 1.95; H -0.70 -0.22 2.48; H -1.54 -1.43 1.49; N -0.12 2.14 -2.75; H -0.04 2.65 -3.62; H 0.15 1.18 -2.86; Si -1.32 2.60 -1.62; N -1.21 4.31 -1.57; H -1.93 4.86 -1.12; H -0.31 4.77 -1.54; N -3.00 2.32 -1.88; H -3.48 2.80 -2.62; H -3.38 1.40 -1.74; N -0.93 1.68 -0.20; H -1.57 1.85 0.57; H 0.35 1.73 0.18"}], "lowest_complexes_found": [{"what": "the reactants' complex", "enthalpy_over_the_free_reactants_at_298_K_kJ_mol": {"ωB97M-V": -104.4, "PW6B95-D3(BJ)": -102.7, "PBE0-D3(BJ)": -108.3, "r²SCAN-D4": -108.1, "range": "5.6 kJ/mol, 5% of their mean size", "signs": "agree"}, "entropy_at_298_K_J_mol_K": -167.6, "parting": ["Al–C 1.98 Å, order 1.04", "H–N 1.02 Å, order 0.91"], "forming": ["Al–N 2.07 Å, order 0.51", "H–C 3.02 Å, order 0.00"], "charge_on_the_first_reactants_atoms_e": -0.29}]}], "rates": {"°C": [100, 200, 300, 400], "log10_rate_constant_cm3_per_molecule_and_s": {"ωB97M-V": [-16.6, -16.2, -15.9, -15.6], "PW6B95-D3(BJ)": [-16.3, -16.0, -15.7, -15.5], "PBE0-D3(BJ)": [-15.1, -15.0, -14.8, -14.7], "r²SCAN-D4": [-14.1, -14.1, -14.2, -14.1], "range": [2.5, 2.1, 1.7, 1.5]}, "ωB97M-V_log10_chance_per_collision": [-7.1, -6.8, -6.5, -6.3], "ωB97M-V_limited_at_300_°C_by": "a saddle", "ωB97M-V_tunnelling_factor_at_the_highest_saddle": [3.3, 2.1, 1.7, 1.5]}, "doubts": ["Some of these results are doubtful; see the notes after them."], "notes_on_the_results": {"doubts": ["In the product the new group has bent back and binds the metal again (Al–N 2.04 Å, order 0.54), which lowers its enthalpy and entropy. A surface may not allow that, unless it's by a neighbouring group of the site itself."]}, "run_times": ["search over shapes, conformers and spins, with the learned potential OrbMol-v2, 4 runs (5 to 21 atoms): 9 to 102 s each on 4 vCPUs (AMD EPYC, Intel Xeon).", "ωB97X-D3(BJ) relaxations and vibrations, and single points in four functionals, in PySCF, 2 runs (5 to 13 atoms): 15 to 320 s each on 4 vCPUs (AMD EPYC).", "ωB97X-D3(BJ) relaxations and vibrations, and single points in four functionals, in PySCF, 2 runs (13 to 21 atoms): 249 to 1,529 s each on 8 vCPUs (AMD EPYC).", "search for a reaction's path, with the learned potential OrbMol-v2, 2 runs (26 atoms): 1,345 to 1,411 s each on 16 vCPUs (AMD EPYC).", "ωB97X-D3(BJ) saddle search and vibrations, and single points in four functionals, in PySCF (26 atoms): 1,449 s on 16 vCPUs (AMD EPYC).", "ωB97X-D3(BJ) relaxation of a complex, its vibrations, and single points in four functionals, in PySCF (26 atoms): 1,478 s on 16 vCPUs (Intel Xeon).", "CCSD(T) in a triple-zeta basis, and MP2 in that and a quadruple-zeta one, in PySCF, 2 runs (13 atoms): 398 to 657 s each on 8 vCPUs (AMD EPYC).", "CCSD(T) in a triple-zeta basis, and MP2 in that and a quadruple-zeta one, in PySCF (21 atoms): 3,274 s on 32 vCPUs (AMD EPYC).", "CCSD(T) in a triple-zeta basis, and MP2 in that and a quadruple-zeta one, in PySCF (5 atoms): 7 s on 4 vCPUs (AMD EPYC)."]}